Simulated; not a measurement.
{"formula": "BaBAsS4", "space_group": "Pnma", "property": "effective masses", "method": {"name": "r²SCAN+rVV10 without spin–orbit coupling or phonons, as the bare bands' conductivity masses, averaged over each edge's carriers at 300 K", "program": "The DFT code and BoltzTraP2 26.3.1", "known_error": "In our tests against HSE06 with spin–orbit coupling, r²SCAN's mean masses were 8% off for the electrons of 12 semiconductors and 13% off for the holes of nine, which were mostly too light."}, "notes": ["A carrier's mass is the harmonic mean over directions.", "The distance to the next band is the least at one k-point, among the states within 0.1 eV of the edge.", "Coordinates of k are in the reciprocal axes of the conventional cell.", "The remaining notes are on the crystal's structure and ground state.", "The gap in r²SCAN+rVV10 is typically 20 to 30% too narrow, by our tests."], "caution": "Some of these results are doubtful; see the notes after them.", "structure": {"cell": {"a": 9.589, "b": 6.13, "c": 11.722}, "sites": [["Ba", "4c", 0.0233, 0.25, 0.1697], ["B", "4c", 0.3095, 0.25, 0.955], ["As", "4c", 0.1967, 0.25, 0.524], ["S", "4c", 0.3416, 0.25, 0.1034], ["S", "4c", 0.4139, 0.25, 0.5872], ["S", "8d", 0.214, 0.5002, 0.3731]], "relaxed_in": "r²SCAN+rVV10", "starting_structure": "a guess, made by putting other elements into another crystal's structure, and relaxing or resizing it with learned potentials"}, "values": {"electron_mass_mₑ": 0.88, "electron_masses_by_direction_mₑ": {"along b": 0.38, "along c": 2.1, "along a": 3.1}, "electron_density_of_states_mass_mₑ": 2.0, "effective_density_of_conduction_states_at_300_K_per_cm3": 7.2e+19, "conduction_bottom_at": "zone-boundary point k = (0.5, 0, 0)", "distance_to_the_next_conduction_band_eV": 0.0, "hole_mass_mₑ": 2.0, "hole_masses_by_direction_mₑ": {"along c": 1.2, "along b": 2.2, "along a": 4.7}, "hole_density_of_states_mass_mₑ": 2.9, "effective_density_of_valence_states_at_300_K_per_cm3": 1.2e+20, "valence_top_at": "Γ", "distance_to_the_next_valence_band_eV": 0.0}, "ground_state": {"method": "r²SCAN+rVV10", "program": "dft", "energy_above_hull_meV_per_atom": 0, "magnetic_order": "none"}, "notes_on_the_results": {"notes": ["Two bands meet at the conduction bottom.", "HSE06 puts the valence top near k = (0, 0.25, 0), so the holes' masses may differ from these."]}, "run_times": {"this_property": ["r²SCAN+rVV10 single point with band energies, 6 runs (28 atoms, 16 k-points): from 15 s (bands at 24 k-points) to 1.7 min (bands at 320 k-points) on 16 vCPUs (AMD EPYC), summing to 5.3 min.", "r²SCAN+rVV10 single point with band energies (28 atoms, 16 k-points, bands at 1 k-point): 24 s on 4 vCPUs (AMD EPYC).", "BoltzTraP2, band interpolation and Boltzmann transport (28 atoms, 13 bands, 639 irreducible k-points): 9 s on 4 vCPUs (Intel Xeon).", "Together these used 87 vCPU-minutes."]}}